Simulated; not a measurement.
{"material": "Cmc2₁ SrBi₂Ta₂O₉(100) on P-4m2 InGaP₂(001) [zincblende (100)]", "family": "junctions of semiconductors and insulators", "design": {"substrate": "InGaP2", "film": "SrBi2Ta2O9", "fit": 1}, "method": "One abrupt interface between two stoichiometric slabs in vacuum, at 0 K, with the film strained to the substrate. Indices are on the axes of each space group's standard setting. Each crystal was relaxed beforehand in r²SCAN+rVV10 in VASP. The learned potential PET-MAD ranked its faces and endings, and with D3 chose the arrangement, and but for magnetic metals and some other magnets set the film's thinning and inner displacements and each slab's far face, which DFT holds as they are. r²SCAN+rVV10 in our DFT code (PAW, 480 eV, dipole correction) relaxed up to 6 Å on each side of the interface, and the same atoms of each slab alone, for up to three pairs of endings. The values are those of the pair with the highest work of separation less the cost of its two cuts, which is the potential's less what the bare slabs gain in DFT. Band edges are those of the unstrained bulk crystals in HSE06, plus any spin–orbit shift from r²SCAN in VASP, lined up by the atoms' potentials in each slab's middle, and followed to the interface along any field there.", "check_against_measurements": {"summary": "The valence offsets were compared with published measurements on 103 pairs, whatever face was measured, and the conduction offsets on 40, many of them derived from measured gaps. They were 0.91 and 0.93 eV off (root mean square). Half of the valence offsets were within 0.38 eV, but 19 missed by over 1 eV, and the worst by 3.9 eV. Sorted afterwards, those with a face that is said to be made neutral by a partly filled plane, or with a warning of a field, did no better than predicting no change, and those with a gap of over 6 eV were about 1.2 eV off. The work and the dipole are unchecked. About a fifth of the library was added after this comparison: most of its magnets, ordered alloys and semimetals, every crystal of over 24 atoms, and those with Pr, Nd or a noble gas.", "properties": {"valence offset": {"bar": "missed, with a mean error in a change of 0.92 eV, against a bar of 0.35 and 1.76 for predicting no change", "least_change_taken_as_resolved": "0.95 eV"}, "conduction offset": {"bar": "missed, with a mean error in a change of 0.70 eV, against a bar of 0.35 and 1.42 for predicting no change", "least_change_taken_as_resolved": "0.95 eV"}}}, "warnings": ["Under this face, InGaP₂'s ordered cell has planes with unlike shares of In and Ga, where a random alloy's are alike. So its bare levels and the values belong to this ordering and ending, and needn't be the alloy's.", "InGaP₂ is a small ordered cell, which stands for a crystal whose mixed atoms are usually disordered. Its gap and band edges may differ from a random one's by a few tenths of an eV.", "Only those faces of SrBi₂Ta₂O₉ that have small cells were tried, so it may have one of lower energy.", "Nothing tests how far the two crystals would react in time, or whether this interface could be grown. Other faces, endings or oxygen contents can give very different values."], "caution": "Some of these results are doubtful; see the notes after them.", "substrate": {"formula": "InGaP2", "space_group": "P-4m2", "lattice_lengths_A": [3.985, 3.985, 5.709], "face": "(001)", "cells_in_the_ending": 2, "outer_planes_before_relaxing": "Ga, P₂ at 1.3 Å, In₂ at 2.9 Å", "on_the_relaxed_bare_face": "each element's outermost atom lies at a depth of 0.0 Å for Ga, 0.1 Å for P and 1.7 Å for In", "hse06_gap_eV": 1.78, "r2scan_rvv10_gap_without_spin_orbit_coupling_eV": 1.39, "spin_orbit_coupling_included": true, "bare_ionisation_energy_eV": 5.33, "bare_electron_affinity_eV": 3.55}, "film": {"formula": "SrBi2Ta2O9", "space_group": "Cmc2_1", "lattice_lengths_A": [24.755, 5.533, 5.518], "face": "(100)", "cells_in_the_ending": 1, "outer_planes_before_relaxing": "O₂, Bi₂ at 1.3 Å, O₂ at 2.3 Å (the cut goes through a plane of O₄, and leaves it partly filled, with O₂)", "on_the_relaxed_bare_face": "each element's outermost atom lies at a depth of 0.0 Å for O, 1.1 Å for Bi, 4.2 Å for Ta and 6.2 Å for Sr", "note": "The lattice lengths are the unstrained crystal's, and the bare levels the strained film's.", "hse06_gap_eV": 3.74, "r2scan_rvv10_gap_without_spin_orbit_coupling_eV": 2.9, "spin_orbit_coupling_included": true, "bare_ionisation_energy_eV": 8.66, "bare_electron_affinity_eV": 4.92}, "fit": "1 cell of SrBi₂Ta₂O₉(100) on 2 of InGaP₂(001), with [010] along [110], in 31.8 Å² and 88 atoms; the film is strained by +2.1% and +1.8% in the plane and −1.3% along its normal", "values": {"valence_offset_eV": -2.69, "conduction_offset_eV": -0.74, "work_of_separation_J_per_m2": 1.27, "shortest_distance_across_A": 1.93, "interface_dipole_eV": 0.63, "alignment": "staggered (type II), with the lower conduction edge in SrBi₂Ta₂O₉ and the higher valence edge in InGaP₂"}, "standard_errors": {}, "definitions": {"valence_offset_eV": "The film's valence edge less the substrate's.", "conduction_offset_eV": "The film's conduction edge less the substrate's.", "work_of_separation_J_per_m2": "The energy to part the interface into two relaxed slabs, with the film still strained.", "shortest_distance_across_A": "The shortest distance between an atom of the substrate and one of the film.", "interface_dipole_eV": "How far joining raises the film's levels against the substrate's, from where a common vacuum level puts them."}, "search": ["the learned potential PET-MAD, with D3's dispersion, relaxed 32 placings of 2 pairs of endings, and has a work of separation of 1.30 J/m² for this one", "InGaP₂(001) is made neutral by a partly filled outer plane, and ends, before relaxing and in 2 cells of its face, in Ga, P₂ at 1.3 Å, In₂ at 2.9 Å", "SrBi₂Ta₂O₉ ends, before relaxing and in one cell of its face, in O₂, Bi₂ at 1.3 Å, O₂ at 2.3 Å (the cut goes through a plane of O₄, and leaves it partly filled, with O₂)", "InGaP₂'s indices are on its ordered cell's axes, and its (001) is the (100) face of its parent zincblende"], "other_endings": ["in the same DFT with InGaP₂ ending in In, P₂ at 1.5 Å, Ga₂ at 2.9 Å, which ranks 0.11 J/m² behind: valence offset −2.45 eV, conduction offset −0.50 eV, dipole +1.30 eV and work of separation 1.24 J/m², with a bare ionisation energy of 4.90 eV for InGaP₂ and O–In nearest across (its joined cell's furthest atom, of Bi, moved 1.61 Å; less sure, for a rearranged joined cell)"], "bonding": "shortest distance across 1.93 Å (O–Ga, the film's atom first); contacts within 1.17 times their covalent radii and 0.7 Å of both atoms' shortest: O–Ga 6.3 per nm² at 1.93–1.99 Å, Bi–P 3.1 per nm² at 2.65 Å", "structure": {"cell_A": [[3.985, 3.985, 0.0], [-3.985, 3.985, 0.0], [0.0, 0.0, 60.48]], "symbols": "Ga P P In In P P Ga Ga P P In In P P Ga Ga P P In In P P Ga Ga P P In In P P Ga O O Bi Bi O O Ta Ta O O O O Sr Sr O O O O O O Ta Ta O O Bi Bi O O O O Bi Bi O O Ta Ta O O O O Sr Sr O O O O Ta Ta O O O O Bi Bi O O", "substrate_atoms": 32, "positions_from_the_learned_potential_A": [[-1.99, 5.98, 6.59], [1.99, 4.18, 6.67], [-1.99, 3.79, 6.67], [-0.0, 7.97, 8.31], [-0.0, 3.98, 8.31], [0.0, 5.97, 9.87], [-0.0, 1.99, 9.87], [1.99, 1.99, 11.17], [-1.99, 1.99, 11.17], [1.99, 3.98, 12.47], [-1.99, 3.98, 12.47], [0.0, 0.0, 14.02], [0.0, 3.98, 14.02], [0.0, 5.98, 15.57], [0.0, 1.99, 15.57], [1.99, 1.99, 16.88], [-1.99, 1.99, 16.88], [1.99, 3.98, 18.18], [-1.99, 3.98, 18.18], [0.0, 0.0, 19.73], [0.0, 3.98, 19.73], [0.0, 5.98, 21.28], [0.0, 1.99, 21.28], [1.99, 1.99, 22.59], [-1.99, 1.99, 22.59], [2.0, 3.99, 23.9], [-2.02, 3.98, 23.86], [0.02, 0.11, 25.47], [-0.04, 3.84, 25.4], [0.03, 5.93, 26.81], [0.24, 2.03, 27.11], [2.08, 5.76, 27.91], [-1.53, 3.99, 53.89], [0.06, 1.6, 53.89], [0.04, 3.3, 52.78], [-3.23, 4.01, 52.77], [-2.21, 5.46, 51.5], [-1.41, 2.28, 51.51], [-1.76, 5.79, 49.7], [-1.73, 1.83, 49.7], [2.15, 3.85, 49.75], [0.2, 5.88, 49.74], [-1.75, 3.86, 49.27], [0.19, 1.82, 49.28], [-3.73, 3.78, 47.66], [0.27, 3.8, 47.66], [2.0, 5.71, 47.66], [-1.68, 6.05, 47.66], [0.19, 1.78, 45.96], [-1.72, 3.86, 45.97], [0.2, 5.94, 45.61], [2.09, 3.85, 45.59], [-1.73, 1.81, 45.6], [-1.74, 5.79, 45.6], [-1.62, 2.18, 43.76], [-2.09, 5.66, 43.76], [-3.31, 3.69, 42.79], [0.4, 3.43, 42.77], [0.44, 5.76, 41.59], [2.3, 3.65, 41.59], [0.31, 1.65, 41.52], [-1.55, 3.77, 41.52], [2.4, 5.43, 40.34], [-1.31, 5.69, 40.32], [-0.1, 7.65, 39.34], [0.37, 4.17, 39.34], [-3.73, 3.8, 37.5], [0.26, 3.81, 37.5], [0.09, 1.86, 37.51], [-1.8, 3.95, 37.49], [0.27, 5.86, 37.13], [2.18, 3.77, 37.14], [-1.74, 5.78, 35.44], [-1.72, 1.81, 35.44], [0.01, 3.72, 35.44], [-3.67, 4.06, 35.44], [2.18, 3.84, 33.8], [0.24, 5.84, 33.76], [0.24, 3.78, 33.41], [-3.75, 3.76, 33.4], [-1.79, 3.84, 33.36], [0.17, 1.86, 33.4], [0.56, 4.16, 31.55], [-0.22, 7.68, 31.59], [-0.89, 6.24, 29.28], [2.26, 5.35, 31.06], [2.44, 4.29, 29.17], [1.27, 6.58, 29.44]], "relaxed_positions_A": [[-1.99, 5.98, 6.59], [1.99, 4.18, 6.67], [-1.99, 3.79, 6.67], [-0.0, 7.97, 8.31], [-0.0, 3.98, 8.31], [0.0, 5.97, 9.87], [-0.0, 1.99, 9.87], [1.99, 1.99, 11.17], [-1.99, 1.99, 11.17], [1.99, 3.98, 12.47], [-1.99, 3.98, 12.47], [0.0, 0.0, 14.02], [0.0, 3.98, 14.02], [0.0, 5.98, 15.57], [0.0, 1.99, 15.57], [1.99, 1.99, 16.88], [-1.99, 1.99, 16.88], [1.99, 3.98, 18.18], [-1.99, 3.98, 18.18], [0.0, 0.0, 19.73], [0.0, 3.98, 19.73], [0.0, 5.98, 21.28], [0.0, 1.99, 21.28], [1.99, 1.99, 22.59], [-1.99, 1.99, 22.59], [2.0, 3.99, 23.91], [-2.02, 3.98, 23.87], [0.02, 0.13, 25.48], [-0.04, 3.82, 25.4], [0.03, 5.93, 26.8], [0.26, 2.03, 27.16], [2.08, 5.77, 27.9], [-1.53, 3.98, 53.92], [0.07, 1.6, 53.91], [0.05, 3.3, 52.8], [-3.23, 4.01, 52.8], [-2.21, 5.46, 51.53], [-1.4, 2.28, 51.53], [-1.75, 5.78, 49.72], [-1.72, 1.83, 49.72], [2.15, 3.85, 49.77], [0.2, 5.88, 49.76], [-1.74, 3.86, 49.3], [0.19, 1.81, 49.3], [-3.72, 3.78, 47.68], [0.28, 3.8, 47.68], [2.01, 5.71, 47.68], [-1.67, 6.05, 47.68], [0.19, 1.78, 45.98], [-1.71, 3.86, 45.99], [0.2, 5.94, 45.63], [2.09, 3.85, 45.61], [-1.73, 1.81, 45.62], [-1.73, 5.79, 45.62], [-1.61, 2.18, 43.78], [-2.09, 5.65, 43.78], [-3.3, 3.69, 42.81], [0.41, 3.43, 42.79], [0.45, 5.76, 41.62], [2.31, 3.65, 41.61], [0.32, 1.65, 41.54], [-1.55, 3.77, 41.54], [2.41, 5.42, 40.36], [-1.31, 5.69, 40.35], [-0.1, 7.65, 39.37], [0.38, 4.17, 39.36], [-3.73, 3.8, 37.52], [0.26, 3.81, 37.53], [0.1, 1.86, 37.53], [-1.79, 3.94, 37.52], [0.28, 5.85, 37.15], [2.18, 3.77, 37.17], [-1.73, 5.78, 35.46], [-1.71, 1.81, 35.46], [0.01, 3.72, 35.46], [-3.66, 4.05, 35.46], [2.18, 3.82, 33.83], [0.25, 5.84, 33.79], [0.25, 3.79, 33.42], [-3.74, 3.77, 33.41], [-1.78, 3.85, 33.39], [0.16, 1.86, 33.41], [0.58, 4.18, 31.57], [-0.22, 7.66, 31.61], [-0.9, 6.24, 29.26], [2.27, 5.36, 31.03], [2.43, 4.28, 29.16], [1.26, 6.59, 29.45]], "largest_force_eV_per_A": 0.012}, "notes_on_the_results": {"known_limit": "Our DFT code often warns that a k-mesh, which is shifted off Γ, lacks the crystal's symmetry. For 107 bulk crystals with that warning, the HSE06 gaps were within 0.1 eV of VASP's. Its effect on the slabs is untested. ", "warnings": ["InGaP₂'s bare levels, and so the dipole, are those of its partly filled plane, and may be far from a real surface's. So may the line-up, where the crystals hardly bond.", "SrBi₂Ta₂O₉'s bare levels, and so the dipole, are those of its partly filled plane, and may be far from a real surface's. So may the line-up, where the crystals hardly bond.", "The joined cell has rearranged, moving an atom of Bi in SrBi₂Ta₂O₉ by 1.5 Å, and another search could end elsewhere."]}, "run_times": ["structure search with the learned potential PET-MAD and D3 (88 atoms): 287 s on 16 vCPUs (AMD EPYC).", "r²SCAN+rVV10 potentials and edges of a bulk crystal in our DFT code, 2 runs (4 to 28 atoms): 5 to 16 s each on 16 vCPUs (AMD EPYC).", "HSE06 band edges of a bulk crystal in our DFT code (4 atoms): 8 s on 16 vCPUs (AMD EPYC).", "HSE06 band edges of a bulk crystal in our DFT code (28 atoms): 33 s on 60 vCPUs (AMD EPYC).", "r²SCAN+rVV10 relaxation of a slab in our DFT code, 5 runs (32 to 88 atoms): 33 to 427 s each on 16 vCPUs (AMD EPYC, Intel Xeon).", "r²SCAN+rVV10 single point of a slab in our DFT code, 5 runs (32 to 88 atoms): 24 to 110 s each on 16 vCPUs (AMD EPYC, Intel Xeon)."]}